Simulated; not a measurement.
{"formula": "InCm2SbO7", "space_group": "Imma", "property": "magnetic ground state among collinear orders", "method": {"name": "r²SCAN", "program": "dft", "known_error": "On compounds of Ce, Yb and the actinides in our tests, it told rightly whether a magnet has a net moment or is an antiferromagnet in 29 of 41, and gave moments to 30 of 43 that have no magnetic order."}, "notes": ["The moments are spins alone, and a site's is that within a sphere whose radius is about 0.4 of its atom's shortest bond.", "A label such as Cm1 counts that element's sites, in the structure's order.", "The values with spin–orbit coupling rest on a further run, with no atom moved and the spins started along c. All the others leave it out.", "Nearly all the compounds of Cm from which the hull is built are copies of like elements' compounds, so a missing competing phase is likelier than usual.", "The gap of an oxide of Zn, Cd, In or tetravalent Sn in r²SCAN is often half the real one.", "With spin–orbit coupling a gap in r²SCAN is usually too narrow, so it needn't be nearer the real one than the gap without."], "caution": "Some of these results are doubtful; see the notes after them.", "structure": {"cell": {"a": 7.428, "b": 7.583, "c": 10.604}, "sites": [["In", "4c", 0.25, 0.25, 0.25], ["Cm", "4a", 0, 0, 0], ["Cm", "4d", 0.25, 0.25, 0.75], ["Sb", "4b", 0, 0, 0.5], ["O", "4e", 0, 0.25, 0.1504], ["O", "4e", 0, 0.25, 0.5649], ["O", "4e", 0, 0.25, 0.8724], ["O", "16j", 0.1967, 0.0277, 0.376]], "relaxed_in": "r²SCAN", "starting_structure": "a guess, made by putting other elements into another crystal's structure, with its cell estimated from like compounds, by learned potentials and a fit to DFT's volumes"}, "values": {"magnetic_order": "ferrimagnetic", "kind_of_order_is_decided_in_this_method": true, "net_moment_μB_per_formula_unit": 0.0, "site_moments_μB": {"Cm1": 6.39, "Cm2": -6.31}, "with_spin_orbit": {"sizes_of_spin_moments_μB": {"Cm": 6.17}}, "without_it_on_the_same_k_points": {"sizes_of_spin_moments_μB": {"Cm": 6.35}}, "list_of_orders": [{"order": "spins opposed in half of the Cm2–Cm2 pairs at 3.71 Å and 3/4 of the Cm1–Cm2 pairs at 3.75 Å", "energy_meV_per_magnetic_atom": -17.7}, {"order": "spins opposed in all of the Cm2–Cm2 pairs at 3.71 Å, half of the Cm1–Cm2 pairs at 3.75 Å and none of the Cm1–Cm1 pairs at 6.47 Å", "energy_meV_per_magnetic_atom": -17.6}, {"order": "the ground state's order (spins opposed in none of the Cm2–Cm2 pairs at 3.71 Å and all of the Cm1–Cm2 pairs at 3.75 Å)", "energy_meV_per_magnetic_atom": -17.6}, {"order": "parallel spins", "energy_meV_per_magnetic_atom": 0}]}, "ground_state": {"method": "r²SCAN", "program": "dft", "energy_above_hull_meV_per_atom": 0}, "notes_on_the_results": {"notes": ["By their coarse meshes of k-points, the list's energies can be several meV off.", "Its opposed Cm moments are equal, as in an antiferromagnet, and it counts as ferrimagnetic only because no symmetry relates their sites. Spins are parallel out to 3.71 Å, and opposed in all of the Cm1–Cm2 pairs at 3.75 Å and in none of the Cm1–Cm1 pairs at 3.79 Å.", "This is the lowest state found from 11 collinear starts. The list's distances and energies, per Cm, are from rougher runs with fewer k-points, on the structure relaxed from parallel spins. With the full k-points, and relaxed only where that promised a gain, this state lies 17.5 meV per Cm below parallel spins. Relaxing this order promised next to no gain, so its structure is the one to which the parallel start relaxed. The order that is lowest in the list has no final run to set against this one, so the pattern of the opposed spins is in doubt. The list leaves out further states, from −17.6 up."]}}